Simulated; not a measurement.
{"formula": "NaSrAsO4", "space_group": "Pnma", "property": "band gap", "method": {"name": "HSE06, without phonons or spin–orbit coupling, but for the values that name the coupling", "program": "dft", "known_error": "In our tests on crystals other than halides to which it gave 4 to 6 eV, HSE06 missed 14 measured band gaps by 0.4 eV on average, nearly always too narrow, and 28 edges of absorption by as much, either way."}, "values": {"band_gap_eV": 5.57, "gap_type": "direct", "valence_top_at": "Γ", "conduction_bottom_at": "Γ", "least_direct_gap_eV": 5.57, "band_gap_with_spin_orbit_eV": 5.57}, "structure": {"cell": {"a": 11.94, "b": 6.987, "c": 5.26}, "sites": [["Na", "4a", 0, 0, 0], ["Sr", "4c", 0.219, 0.25, 0.477], ["As", "4c", 0.4095, 0.25, 0.9191], ["O", "4c", 0.0398, 0.25, 0.7061], ["O", "4c", 0.4073, 0.25, 0.2388], ["O", "8d", 0.1593, 0.5585, 0.2918]], "relaxed_in": "r²SCAN", "starting_structure": "a guess, made by putting other elements into another crystal's structure, and relaxing or resizing it with learned potentials"}, "ground_state": {"method": "r²SCAN", "program": "dft", "energy_above_hull_meV_per_atom": 0, "band_gap_eV": 4.4, "magnetic_order": "none"}, "notes_on_the_results": {"notes": ["Spin–orbit coupling doesn't change the gap in r²SCAN on this structure, and so is taken not to change HSE06's."]}, "run_times": {"this_property": ["HSE06 single point with band energies (28 atoms, 18 k-points, bands at 6 k-points): 66 s on 16 vCPUs (Intel Xeon).", "r²SCAN+SOC single point with band energies (28 atoms, 24 k-points, with a search for the band edges over many further k-points): 32 s on 16 vCPUs (Intel Xeon).", "Together these used 26 vCPU-minutes.", "Of these, the runs added for a study of the band edges with spin–orbit coupling (methods run: r²SCAN+SOC) used 8.5 vCPU-minutes.", "A calculation may also rest on runs that weren't added for it."]}}